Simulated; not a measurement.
{"formula": "RbLiCmO3", "space_group": "Cmcm", "property": "orbital make-up of the electronic states", "method": {"name": "r²SCAN, with Löwdin's projections of the states", "program": "our DFT code", "known_error": "In our tests on 61 crystals, our DFT code and VASP agreed within 0.05 eV on a centre and 1 point on a share nine times in ten, but another choice of orbitals often changes a share by 10 to 60% of itself, and typically moves a centre by 0.1 eV, or by 0.3 for an early metal's d and 0.7 for a metal's p."}, "notes": ["Our DFT code projects the states on free atoms' orbitals, made orthogonal by Löwdin's method, and our own script averages over energy, so counts and shares are approximate.", "A shell's centre is the mean energy of the middle 80% of its filled states, over all its element's atoms, and its marks are the means around their 10% and 90% points. Its count includes its share of the bonds, so a formally empty shell has one too.", "What a shell has below the lowest energy that is counted, as in the 2s bands of N, O and F, is left out, so its count can be short.", "Energies are from the Fermi level, and states are counted down to −12 eV, or −17 for Rb 4p. A shell may have gaps between its marks, so its centre is a mean and needn't be a level. Weight in a distant band can pull a mark far out, and the centre too.", "In reality the 5f states of Cm are much changed by spin–orbit coupling and by correlation, which are left out, so their figures are only a rough guide.", "Densities of states are of both spins, and are converged to about 5%, except beside narrow peaks and in dips. Those at the Fermi level are averaged over about 0.1 eV, so beside a steep edge they take in its tail.", "The empty d shell of Rb isn't projected on, though those of Ca, Sr and Ba are. So the other atoms' figures take in part of that weight, and can read up to about a fifth higher than they would beside one of those three.", "The rest of the states lies in shells that aren't named, such as most elements' outer s, or in no orbital, as between the atoms. Most metals' empty p shells aren't projected on, so their neighbours' counts and shares take in part of that weight.", "The d shell of Cm is wide enough to take in part of the neighbours' states, so its weight in the filled states and at the Fermi level can be too high.", "These states are calculated without spin–orbit coupling, which would split Rb 4p.", "The remaining notes are on the crystal's structure and ground state.", "Nearly all the compounds of Cm from which the hull is built are copies of like elements' compounds, so a missing competing phase is likelier than usual.", "A partly filled 5f shell has several states in r²SCAN, and a calculation can end in one that is up to 0.1 eV per atom above the lowest, with another gap and another ranking of the magnetic orders.", "The ground state's moments on curium are the spins alone, without the orbital moments that spin–orbit coupling brings. The real moments on curium, and their order, may be quite different, or they may vanish.", "r²SCAN can choose the wrong magnetic order in a metal."], "caution": "The crystal's structure or ground state is in some doubt; see the notes after the results.", "structure": {"cell": {"a": 3.526, "b": 12.184, "c": 8.982}, "sites": [["Rb", "4c", 0, 0.2666, 0.25], ["Li", "4c", 0, 0.5422, 0.25], ["Cm", "4a", 0, 0, 0], ["O", "4c", 0, 0.9665, 0.25], ["O", "8f", 0, 0.393, 0.5559]], "relaxed_in": "r²SCAN", "starting_structure": "a guess, made by putting other elements into another crystal's structure, with its cell estimated from like compounds, by learned potentials and a fit to DFT's volumes"}, "values": {"filled_shells": {"Rb 4p": {"electrons_per_atom": 5.9, "centre_eV": -10.87, "lower_mark_eV": -11.3, "upper_mark_eV": -10.6}, "Cm 6d": {"electrons_per_atom": 1.4, "centre_eV": -3.56, "lower_mark_eV": -4.3, "upper_mark_eV": -2.3}, "Cm 5f": {"electrons_per_atom": 6.9, "centre_eV": -2.3, "lower_mark_eV": -3.5, "upper_mark_eV": -1.1}, "O 2p": {"electrons_per_atom": 4.9, "centre_eV": -2.9, "lower_mark_eV": -4.0, "upper_mark_eV": -1.6}}, "states_at_the_fermi_level_per_eV_per_atom": 0.24, "mean_states_per_eV_per_atom_in_ranges_from_the_fermi_level": {"−1.5 to 0 eV": 0.31, "−0.3 to 0 eV": 0.16, "0 to 0.3 eV": 0.36, "0 to 1.5 eV": 0.11}, "shares_at_the_fermi_level_percent": {"O 2p": 53, "Cm 5f": 41, "Cm 6d": 1, "the rest": 5}, "states_at_the_fermi_level_per_eV_per_atom_of_its_element": {"Cm 6d": 0.015, "Cm 5f": 0.6, "O 2p": 0.26}}, "ground_state": {"method": "r²SCAN", "program": "our DFT code", "energy_above_hull_meV_per_atom": 0, "magnetic_order": "ferromagnetic", "kind_of_order_is_decided_in_this_method": false}, "notes_on_the_results": {"notes": ["Within 1.5 eV of the Fermi level the density of states, per eV and atom and averaged over about 0.1 eV, is highest (0.63) at −1.40 eV. Within 1.5 eV of the Fermi level it is lowest (0.000) at +1.45 eV.", "The remaining notes are on the crystal's structure and ground state.", "The magnetic order is undecided, since an order that lay near or below parallel spins in rougher runs has no final run on this structure.", "The gap depends on the magnetic order: on the k-points of the final runs in r²SCAN, an order with opposed spins at +7.0 meV per Cm has a gap of about 0.4 eV, where the given order has none.", "A distortion to a lower symmetry strains the crystal by up to 1.3% and shifts atoms by up to 0.08 Å, which is averaged out in the structure that is given.", "r²SCAN puts the filled 5f levels of curium too high and the empty ones too low, which can close a gap, and then makes its magnetic order unreliable. Such salts are usually insulators, so the real crystal may well have a gap."]}, "run_times": {"this_property": ["Our DFT code, r²SCAN single point with density of states (24 atoms, 6×6×6 k-mesh, 11×11×11 k-mesh for the density of states, spin-polarised): 11 min on 16 vCPUs (Intel Xeon)."]}}